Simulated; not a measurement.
{"formula": "Mn4GaSe8", "space_group": "F-43m", "property": "band gap", "method": {"name": "HSE06, without phonons or spin–orbit coupling", "program": "dft", "known_error": "In our tests HSE06 and r²SCAN disagreed on which magnets are half-metals, as on Co₂MnSi and Co₂FeSi, and we have no test of one spin's gap against measurement."}, "notes": ["HSE06 exaggerates a metal's splitting of the spins, and can make a half-metal of one that really has no such gap, or no moments.", "The calculation keeps the crystal's symmetry, so it could miss a gap that needs orbitals or charges to order, or atoms to pair.", "The remaining notes are on the crystal's structure and ground state.", "Without a U, r²SCAN can turn an insulating sulfide or selenide with moments into a metal, as r²SCAN did GaV₄S₈ in our tests, though most such metals had no gap in HSE06 either.", "r²SCAN can give a metal moments that are too large, or that the real one lacks, and can choose the wrong order."], "caution": "The crystal's structure or ground state is in some doubt; see the notes after the results.", "structure": {"cell": {"a": 10.479}, "sites": [["Mn", "16e", 0.3834, 0.3834, 0.3834], ["Ga", "4a", 0, 0, 0], ["Se", "16e", 0.134, 0.134, 0.134], ["Se", "16e", 0.622, 0.622, 0.622]], "relaxed_in": "r²SCAN", "starting_structure": "a guess, made by putting other elements into another crystal's structure, and relaxing or resizing it with learned potentials"}, "values": {"band_gap_eV": 0.0, "gap_of_one_spin_eV": 1.09}, "ground_state": {"method": "r²SCAN", "program": "dft", "energy_above_hull_meV_per_atom": 24, "band_gap_eV": 0.0, "magnetic_order": "ferromagnetic"}, "notes_on_the_results": {"notes": ["It is a half-metal in HSE06: the minority spin has a gap of 1.09 eV, with the Fermi level about 0.9 eV above the gap's lower edge.", "In r²SCAN it isn't a half-metal.", "The remaining notes are on the crystal's structure and ground state.", "The Mn ions lie on a symmetry axis and, by a rough count from the net moment, may have their d level partly filled, and no run started from a Jahn–Teller distortion that alternates from ion to ion. So r²SCAN could have missed a gap that needs such a distortion, or an order of the orbitals or charges."]}, "run_times": {"this_property": ["HSE06 single point with band energies (13 atoms, 4×4×4 k-mesh, bands at 1 k-point, spin-polarised): 75 s on 16 vCPUs (AMD EPYC).", "HSE06 single point with band energies (13 atoms, 4×4×4 k-mesh, bands at 1 k-point, spin-polarised): 52 s on 32 vCPUs (AMD EPYC).", "PBEsol+U single point, 2 runs (13 atoms, 2×2×2 k-mesh, spin-polarised): 7 to 8 s each on 4 vCPUs (AMD EPYC).", "PBEsol+U search for the lowest filling of the orbitals (13 atoms, 2×2×2 k-mesh, spin-polarised, light settings): 7 s on 4 vCPUs (AMD EPYC).", "Together these used 49 vCPU-minutes."]}}